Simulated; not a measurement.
{"series": "Ordered monolayers: R–COOH → RCOO* + H*; bare tetragonal SrTiO₃(001), SrO-ended; 4.95 molecules per nm²", "what_changes": "the tail", "about": "These values are gathered from the members' own records, and the series may have further members that aren't given here. A pair of members is compared in the methods that have both. The methods disagree on it if two put it in opposite orders, each by more than any stated margin, and it's otherwise too close to tell if one is within that margin. Signs are counted likewise. A percentage is null where the mean size is within the margin. Agreement between methods doesn't show that they're right.", "quantities": [{"quantity": "the energy of the equation, per molecule, in eV", "methods_and_checks": ["Plane-wave PAW DFT in VASP 6.6.1, at 0 K with no vibrations. rev-vdW-DF2 relaxed the structures, and r²SCAN+rVV10, optB88-vdW and BEEF-vdW are single points on those. This slab is thin: with four more planes, one layer's change of work function grew by 0.29 eV (12%), and the energy moved by at most 0.05 eV (4%). These calculations missed our marks against measured monolayers, as their changes of work function are off by 69 to 87%, mostly too negative, and their energies are unchecked. A second, harder search of 55 random layers found a packing over 0.1 eV lower for 3 of them, by up to 0.3 eV (16%). It moved their changes of work function, which depend strongly on the packing, by about 0.14 eV (12%) on average, and by up to 1.6 eV."], "members": [{"member": "R = butyl", "rev-vdW-DF2": -2.21, "r²SCAN+rVV10": -2.41, "optB88-vdW": -2.5, "BEEF-vdW": -2.0}, {"member": "R = phenyl", "rev-vdW-DF2": -2.24, "r²SCAN+rVV10": -2.47, "optB88-vdW": -2.53, "BEEF-vdW": -1.94}, {"member": "R = octyl", "rev-vdW-DF2": -2.55, "r²SCAN+rVV10": -2.75, "optB88-vdW": -2.98, "BEEF-vdW": -2.24}, {"member": "R = dodecyl", "note": "One of the face's Sr has moved by 0.8 Å under the layer, and the values include that change of the face.", "rev-vdW-DF2": -2.91, "r²SCAN+rVV10": -3.11, "optB88-vdW": -3.48, "BEEF-vdW": -2.6}, {"member": "R = octadecyl", "rev-vdW-DF2": -3.43, "r²SCAN+rVV10": -3.63, "optB88-vdW": -4.21, "BEEF-vdW": -2.97}], "agreement": {"margin": 0.1, "all methods": {"on_each_member's_sign": {"agree": 5, "disagree": 0}, "on_each_pair's_order": {"agree": 9, "disagree": 0, "too_close_to_tell": 1}}, "r²SCAN+rVV10 against rev-vdW-DF2": {"on_each_member's_sign": {"agree": 5, "disagree": 0}, "on_each_pair's_order": {"agree": 9, "disagree": 0, "too_close_to_tell": 1}, "mean_difference": -0.206, "mean_absolute_difference_as_percent_of_the_mean_size": 7.7, "mean_absolute_difference_in_changes_between_members_as_percent_of_their_mean_size": 1.9}, "optB88-vdW against rev-vdW-DF2": {"on_each_member's_sign": {"agree": 5, "disagree": 0}, "on_each_pair's_order": {"agree": 9, "disagree": 0, "too_close_to_tell": 1}, "mean_difference": -0.472, "mean_absolute_difference_as_percent_of_the_mean_size": 17.7, "mean_absolute_difference_in_changes_between_members_as_percent_of_their_mean_size": 40.5}, "BEEF-vdW against rev-vdW-DF2": {"on_each_member's_sign": {"agree": 5, "disagree": 0}, "on_each_pair's_order": {"agree": 9, "disagree": 0, "too_close_to_tell": 1}, "mean_difference": 0.318, "mean_absolute_difference_as_percent_of_the_mean_size": 11.9, "mean_absolute_difference_in_changes_between_members_as_percent_of_their_mean_size": 16.4}}}, {"quantity": "the change of work function, in eV", "methods_and_checks": ["Plane-wave PAW DFT in VASP 6.6.1, at 0 K with no vibrations. rev-vdW-DF2 relaxed the structures, and r²SCAN+rVV10, optB88-vdW and BEEF-vdW are single points on those. This slab is thin: with four more planes, one layer's change of work function grew by 0.29 eV (12%), and the energy moved by at most 0.05 eV (4%). These calculations missed our marks against measured monolayers, as their changes of work function are off by 69 to 87%, mostly too negative, and their energies are unchecked. A second, harder search of 55 random layers found a packing over 0.1 eV lower for 3 of them, by up to 0.3 eV (16%). It moved their changes of work function, which depend strongly on the packing, by about 0.14 eV (12%) on average, and by up to 1.6 eV."], "members": [{"member": "R = butyl", "rev-vdW-DF2": 1.75, "r²SCAN+rVV10": 1.92, "optB88-vdW": 1.79, "BEEF-vdW": 1.91}, {"member": "R = phenyl", "rev-vdW-DF2": 1.62, "r²SCAN+rVV10": 1.8, "optB88-vdW": 1.65, "BEEF-vdW": 1.77}, {"member": "R = octyl", "rev-vdW-DF2": 1.98, "r²SCAN+rVV10": 2.16, "optB88-vdW": 2.02, "BEEF-vdW": 2.14}, {"member": "R = dodecyl", "note": "One of the face's Sr has moved by 0.8 Å under the layer, and the values include that change of the face.", "rev-vdW-DF2": 1.98, "r²SCAN+rVV10": 2.17, "optB88-vdW": 2.02, "BEEF-vdW": 2.14}, {"member": "R = octadecyl", "rev-vdW-DF2": 2.01, "r²SCAN+rVV10": 2.2, "optB88-vdW": 2.05, "BEEF-vdW": 2.18}], "agreement": {"margin": 0.3, "all methods": {"on_each_member's_sign": {"agree": 5, "disagree": 0}, "on_each_pair's_order": {"agree": 3, "disagree": 0, "too_close_to_tell": 7}}, "r²SCAN+rVV10 against rev-vdW-DF2": {"on_each_member's_sign": {"agree": 5, "disagree": 0}, "on_each_pair's_order": {"agree": 3, "disagree": 0, "too_close_to_tell": 7}, "mean_difference": 0.182, "mean_absolute_difference_as_percent_of_the_mean_size": 9.7, "mean_absolute_difference_in_changes_between_members_as_percent_of_their_mean_size": null}, "optB88-vdW against rev-vdW-DF2": {"on_each_member's_sign": {"agree": 5, "disagree": 0}, "on_each_pair's_order": {"agree": 3, "disagree": 0, "too_close_to_tell": 7}, "mean_difference": 0.038, "mean_absolute_difference_as_percent_of_the_mean_size": 2.0, "mean_absolute_difference_in_changes_between_members_as_percent_of_their_mean_size": null}, "BEEF-vdW against rev-vdW-DF2": {"on_each_member's_sign": {"agree": 5, "disagree": 0}, "on_each_pair's_order": {"agree": 3, "disagree": 0, "too_close_to_tell": 7}, "mean_difference": 0.16, "mean_absolute_difference_as_percent_of_the_mean_size": 8.6, "mean_absolute_difference_in_changes_between_members_as_percent_of_their_mean_size": null}}}]}